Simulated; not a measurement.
{"property": "local vibrational modes of a defect", "host": "bixbyite Y₂O₃", "formula": "Y2O3", "defect": "Al on a site of Y paired with Ge on a site of Y", "symbol": "Al_Y–Ge_Y", "charge": "-1", "space_group_of_the_host": "Ia-3", "series": ["Local modes of Al on a site of Y paired with another defect, in bixbyite Y₂O₃", "Local modes of Al_Y–Ge_Y in bixbyite Y₂O₃, by charge", "Local modes of Al_Y–Ge_Y(-1) across hosts"], "method": "Every value is calculated by DFT, and not measured, in the plane-wave PAW program VASP 6.6.1, and is in the meta-GGA r²SCAN unless it's under another method's name. The cell has 80 sites, on the lattice of r²SCAN in our DFT code, with one mean-value k-point, a cutoff of 500 eV and the PAW files Al, Ge_d, O_GW_new and Y_sv. Its charge has a uniform background, and its forces no correction for that. Each run began with a rough one in PBEsol, from neutral atoms, whose mismatch in charge can set off a BRMIX warning there. The form and spin that it starts from were the lowest at this charge in HSE06, in a search of many sites, shapes and spins in our DFT code, on an earlier build, in which this charge is stable for some Fermi levels. That leaves out states whose carrier spreads into the host's bands. Such a search misses a lower form in about 4% of cases. r²SCAN relaxed that start, and moved the light atom (Al#1) by ±0.02 Å along three axes. The other force constants began as the perfect supercell's in r²SCAN, with guessed springs for new bonds. Those that a local mode needs were then calculated, by further moves along it, until at least 95% of it lay along calculated moves. That analysis is by our own code. To compare methods, the screened hybrid HSE06 and the GGAs PBEsol and RPBE were each set to relax the defect in that cell, and to move it there along the highest of those modes, up to three (only the highest of a degenerate set), allowing for a small change in their shape. As a check, r²SCAN did the same in a larger cell, of 160 sites. All keep that one lattice. Each method's own would change its values. There is no dispersion term, spin–orbit coupling, temperature or zero-point expansion of the lattice.", "lab_check": "For modes of heavier atoms, r²SCAN passed a check against 45 measured lines in semiconductors, with none in an oxide. It found no mode for one. Its harmonic values of the rest were 2.0% off on average and 9% at worst, and its changes between defects in one host were 8% off, with the right sign in 269 of the 270 that were over 3%. HSE06 was about 2% off, and PBEsol and RPBE 3 to 4% too low. Over both H and heavier atoms, 45 isotope shifts were 4.6% off. Most of the measured lines were read in abstracts, reviews and tables, and no mode in a gap of the host's bands was among them.", "known_error": "In 95 defects in oxides, nitrides and other crystals with wide gaps, a cell of about twice this size changed local modes by 0.5% on average and 2.6% at most, but for one that relaxed otherwise. A 2×2×2 k-mesh changed those of about 120 defects by 0.2% on average and 3% at most. Harder PAW files at 950 eV changed 115 defects' modes by 0.5% on average and 7% at most. Moving every atom changed three defects' by at most 0.2%. A mode near a band's edge can count as local in one cell and not in another, and one can be missed if it's weakly localised, above all in a gap, or if it lies mostly on a displaced neighbour. Under 1,000 cm⁻¹ HSE06's values, which come from its forces, are now and then rough. ", "definitions": "A local mode here lies outside the perfect crystal's phonon bands (over 1% above their top, or in a gap and 2.5% clear of them), and has at least 30% of its kinetic energy on the light atoms and their neighbours. The defect's other atoms may have modes of their own, which are given apart, and only where they were calculated and lie over 2% above the bands. The point group is that of the atoms within about 3 Å of the defect, to 0.05 Å. Modes that it makes degenerate are given as one, at their mean, since the cell's shape and its k-points can split them, and can lower the point group too. Wavenumbers are harmonic unless they're called anharmonic, and are for each element's commonest isotope. Whether a mode shows in infrared absorption or Raman scattering isn't calculated. A light atom's force constants and own wavenumbers are with every other atom held, along its three principal axes, and aren't lines of a spectrum. Its quartiles are those of the wavenumbers among which its kinetic energy along that axis is shared once all atoms move. Inside the host's bands these are rough, since they rest mostly on the perfect crystal's force constants, and are no sharp lines. A small v is a vacancy.", "notes": ["r²SCAN in the larger cell has no value for a mode that may mix strongly with others in that method, or that it found unstable."], "structure_in_r²SCAN": {"shape": "One Al lies 0.37 Å from a 6-fold site of Y, with 4 O at 1.80 to 1.89 Å. One Ge lies 0.38 Å from a 6-fold site of Y, with 3 O at 1.89 to 2.03 Å. Those two atoms are 3.84 Å apart.", "point_group": "C1", "atoms_Å": {"Al#1": "0.000 0.000 0.000", "O#2": "-0.628 1.311 1.066", "O#3": "1.158 0.878 -1.101", "O#4": "1.092 -1.038 1.066", "O#5": "-0.938 -1.170 -1.145", "Ge#6": "-2.497 -0.329 2.893", "O#7": "-1.802 1.686 -1.469", "O#8": "-4.016 1.734 4.306"}, "largest_force_left_eV/Å": 0.009}, "electrons_in_r²SCAN": {"net_spin_μB": 0, "least_gap_within_one_spin_at_the_k_point_eV": 3.43, "energies_of_other_net_spins_above_it_unrelaxed_eV": {"2 μB": 3.36}}, "top_of_the_host's_phonon_bands_in_r²SCAN": "619 cm⁻¹, from the force constants of a perfect cell of 160 sites. Those lack the long-range field of the longest longitudinal optical waves, which may lie higher, or in a gap. Without that field a gap among the optical bands can also close, and a mode in it then isn't listed.", "local_modes": [{"r²SCAN_wavenumber_cm⁻¹": 678, "degeneracy": 1, "lies": "10% above the host's phonon bands", "motion": "It mainly stretches O#2–Al#1.", "shares_of_its_kinetic_energy": {"O#2": 0.47, "Al#1": 0.21, "O#7": 0.06, "O#3": 0.02}, "moves_for_a_longest_of_1": {"Al#1": "0.12 -0.39 -0.30", "O#2": "-0.33 0.75 0.57", "O#3": "0.14 0.13 -0.10", "O#4": "0.07 -0.05 0.12", "O#7": "-0.11 0.19 0.27", "O#8": "-0.03 0.01 -0.09"}, "changes_of_bonds_with_those_moves": {"Al#1–O#2": 1.5, "Al#1–O#3": 0.14, "Al#1–O#5": -0.38}, "direction_of_Al#1's_move": "16° from a ⟨110⟩ direction", "isotopes_in_r²SCAN": [{"change": "¹⁸O in place of ¹⁶O at O#2", "wavenumber_cm⁻¹": 664, "shift_cm⁻¹": -14.3}], "by_method_cm⁻¹": {"r²SCAN": 678, "HSE06": 675, "PBEsol": 644, "RPBE": 655, "r²SCAN in the larger cell": 679}, "methods'_range_as_%_of_their_mean": 5.2}, {"r²SCAN_wavenumber_cm⁻¹": 660, "degeneracy": 1, "lies": "7% above the host's phonon bands", "motion": "It mainly stretches O#3–Al#1.", "shares_of_its_kinetic_energy": {"O#3": 0.5, "Al#1": 0.14, "O#7": 0.07}, "moves_for_a_longest_of_1": {"Al#1": "-0.26 -0.18 0.25", "O#2": "-0.02 0.12 0.11", "O#3": "0.64 0.39 -0.66", "O#4": "0.14 -0.09 0.06", "O#5": "-0.04 -0.05 -0.12", "O#7": "0.15 -0.05 -0.33", "O#8": "0.06 0.01 0.11"}, "changes_of_bonds_with_those_moves": {"Al#1–O#3": 1.4}, "isotopes_in_r²SCAN": [{"change": "¹⁸O in place of ¹⁶O at O#3", "no_value": "It then mixes with other modes, or no longer counts as local."}], "by_method_cm⁻¹": {"r²SCAN": 660, "HSE06": 656, "PBEsol": 626, "RPBE": 638, "r²SCAN in the larger cell": 649}, "methods'_range_as_%_of_their_mean": 5.3}, {"r²SCAN_wavenumber_cm⁻¹": 631, "degeneracy": 1, "lies": "2% above the host's phonon bands, but so near them that the longest longitudinal optical waves, which the cell lacks, may reach it", "motion": "It's mostly a motion of other atoms, with under a tenth of its kinetic energy on Al#1.", "shares_of_its_kinetic_energy": {"O#4": 0.18, "O#8": 0.16, "O#7": 0.1, "Al#1": 0.08, "O#2": 0.06}, "moves_for_a_longest_of_1": {"Al#1": "-0.04 0.23 -0.45", "O#2": "-0.06 0.31 0.46", "O#3": "-0.17 -0.16 0.13", "O#4": "0.55 -0.62 0.57", "O#5": "-0.07 -0.08 -0.06", "O#7": "0.06 -0.33 -0.68", "O#8": "0.60 0.07 0.71"}, "changes_of_bonds_with_those_moves": {"Al#1–O#2": 0.61, "Al#1–O#3": -0.62, "Al#1–O#4": 1.41}, "by_method_cm⁻¹": {"r²SCAN": 631, "HSE06": 629, "PBEsol": 601, "RPBE": 615}, "methods'_range_as_%_of_their_mean": 4.8}], "modes_above_the_bands_on_the_defect's_other_atoms": [{"r²SCAN_wavenumber_cm⁻¹": 643, "atom_with_the_largest_share": "O (24%), 6.1 Å from the nearest light atom, with Y at 2.14 Å, Y at 2.15 Å and Y at 2.21 Å"}], "light_atoms_in_r²SCAN": [{"atom": "Al#1", "neighbours_Å": {"O#2": 1.803, "O#3": 1.824, "O#4": 1.845, "O#5": 1.887}, "principal_axes": [{"axis": "0.33 -0.67 -0.67", "force_constant_eV/Å²": 22.4, "own_wavenumber_cm⁻¹": 475, "quartiles_cm⁻¹": [280, 430, 620]}, {"axis": "-0.32 -0.74 0.59", "force_constant_eV/Å²": 18.8, "own_wavenumber_cm⁻¹": 435, "quartiles_cm⁻¹": [250, 420, 530]}, {"axis": "0.89 -0.02 0.46", "force_constant_eV/Å²": 16.6, "own_wavenumber_cm⁻¹": 409, "quartiles_cm⁻¹": [250, 400, 480]}]}], "bonds_by_method_Å": {"mean from Al#1 to O#2, O#3 and O#4": {"r²SCAN": 1.824, "HSE06": 1.827, "PBEsol": 1.844, "RPBE": 1.84, "r²SCAN in the larger cell": 1.824}}, "host_crystal": {"primitive_cell_Å": ["5.3045 5.3045 5.3045", "5.3045 -5.3045 -5.3045", "-5.3045 5.3045 -5.3045"], "supercell_matrices": {"80 sites": [[1, 0, 1], [0, 1, 1], [-1, -1, 0]]}}, "run_times": ["r²SCAN relaxation, force constants and local modes, in VASP, in the small cell (80 atoms): 6,571 s on 16 vCPUs (AMD EPYC).", "HSE06 relaxation and displacements, in VASP, in the small cell (80 atoms): 6,562 s on 32 vCPUs (AMD EPYC).", "PBEsol relaxation and displacements, in VASP, in the small cell (80 atoms): 882 s on 16 vCPUs (AMD EPYC).", "RPBE relaxation and displacements, in VASP, in the small cell (80 atoms): 880 s on 16 vCPUs (AMD EPYC).", "r²SCAN relaxation and displacements, in VASP, in the main cell (160 atoms): 5,602 s on 32 vCPUs (AMD EPYC).", "r²SCAN single point at another spin, in VASP, in the small cell (80 atoms): 263 s on 16 vCPUs (AMD EPYC)."]}